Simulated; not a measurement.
{"property": "how strain changes a point defect's energies", "host": "bixbyite Y2O3", "formula": "Y2O3", "defect": "Cu on a site of Y", "symbol": "Cu_Y", "method": "Plane-wave PAW DFT in our DFT code, in a supercell of 160 sites with one k-point away from Γ, Gaussian smearing of 0.01 eV and no symmetry, at 0 K and without vibrations, dispersion or spin–orbit coupling. Each charge starts from its own lowest site, structure and spin, which a search of many sites, rebonded shapes and random moves had found in r²SCAN and HSE06, without strain. HSE06 relaxed the atoms to 0.005 eV/Å without strain, and to 0.01 at each strain of the series. DD-r²SCAN and r²SCAN each moved the atoms again, without strain. Each method has its own lattice and elastic constants, and its cutoff's middle is 510 eV in HSE06, 570 eV in DD-r²SCAN and 570 eV in r²SCAN. DD-r²SCAN is a dielectric-dependent global hybrid on r²SCAN, whose 26.7% of exact exchange is the inverse of r²SCAN's optical permittivity. Each relaxed cell was searched for lower electronic states, with an open shell's net spin held. A strained one starts from the unstrained structure and magnetic order, so another form may come lower under strain. Dipoles come from the stress less the perfect supercell's, averaged over the defect's own symmetry. Charged formation energies have Kumagai and Oba's correction, with r²SCAN's static permittivity and its slope in the strain. Their dipoles take the band edge's own slope, in place of the program's estimated offset.", "known_error": "Against measurements, and as a share of their mean size, HSE06 missed the volumes of 12 dopants in Si, Ge, GaAs and diamond by 20% on average, the pressure shifts of 16 levels in Si, Ge, GaAs and InP by 19%, and the traceless dipoles of 6 defects in Si and diamond by 26%, with every clear sign right. Most of those levels' shifts are largely the band's own. No other host was checked, and so no oxide or nitride.", "definitions": "Strain and stress are positive in tension. The conventional cell's a lies along x and its b in the plane of x and y, and tensors are listed as xx, yy, zz, yz, xz and xy. The elastic dipole is minus the formation energy's slope in the strain, with the atoms' chemical potentials fixed. The relaxation volume is that energy's slope in the pressure, where 1 Å³ is 6.24 meV/GPa. It's the crystal's change of volume at a fixed number of sites. An atom's listed neighbours are only its nearest, and may leave out bonds that are over about a tenth longer. A charged defect's values depend on where its electrons go, and have the Fermi level tied to the valence band's top unless they name the conduction band. Where a strain splits either edge, dipoles and slopes take its mean, while the series takes the highest valence state and the lowest conduction one. Under biaxial strain the crystal is a film on the named plane with a free face, and under uniaxial stress a bar along the named direction with free sides, both by linear elasticity. Slopes are for the printed orientation under each equivalent plane or direction. The series takes at each sign the one that lowers the energy most, as if the defect could turn. Each charge is oriented and turned by itself, so the difference of two charges' printed slopes needn't be a level's. The values hold only for the printed form and its copies under the host's symmetry. Any form on an unlike site or along an unlike bond wasn't strained, though it can lie close in energy and have slopes of the other sign.", "notes": ["By the search it can also take the charge +1 and +2, at which it wasn't strained.", "All the methods share a supercell and k-point that needn't have the host's symmetry. Where an unpaired electron has nearly equal orbitals to choose from, that can pick one or turn the dipole."], "host_crystal": {"space_group": "Ia-3", "a_b_c_Å": {"HSE06": [10.587, 10.587, 10.587], "DD-r²SCAN": [10.566, 10.566, 10.566], "r²SCAN": [10.609, 10.609, 10.609]}, "volume_per_atom_Å3": {"HSE06": 14.83, "DD-r²SCAN": 14.75, "r²SCAN": 14.93}, "bulk_modulus_GPa": {"HSE06": 149, "DD-r²SCAN": 156, "r²SCAN": 149}, "elastic_constants_in_HSE06_GPa": {"C11": 226, "C12": 110, "C44": 76}, "band_gap_eV": {"HSE06": 5.69, "DD-r²SCAN": 6.87, "r²SCAN": 4.67}, "gap_under_pressure_meV_per_GPa": {"HSE06": 28.9, "DD-r²SCAN": 29.2, "r²SCAN": 27.2}, "dipole_to_add_per_unit_charge_for_the_conduction_band_in_HSE06_eV": [4.3, 4.3, 4.3, 0.0, 0.0, 0.0]}, "states": [{"charge": 0, "net_spin_μB": 2, "structure_in_HSE06": {"point_group_within_0.04_Å": "-3", "in_words": "One Cu has 6 O at 2.12 Å, and lies on a site of Y, which in the perfect crystal has 6 neighbours at a mean 2.28 Å. The largest moments, in μB, are 1.00 on Cu, 0.15 on O, 0.15 on O and 0.15 on O.", "nearest_atoms_Å": ["Cu 0.00 0.00 0.00", "O -1.32 1.39 -0.92", "O -0.92 -1.32 -1.39", "O 1.32 -1.39 0.92", "O 0.92 1.32 1.39", "O 1.39 0.92 -1.32", "O -1.39 -0.92 1.32"]}, "Bader_charges_and_volumes_in_HSE06": "Cu +1.45 e and 9.2 Å³; the perfect host's O -1.49 e and 16.2 Å³; the perfect host's Y +2.23 e and 12.8 Å³", "elastic_dipole_eV": {"HSE06": [-11.5, -11.5, -11.5, 1.3, -1.3, -1.3], "DD-r²SCAN": [-13.4, -13.4, -13.4, 1.3, -1.3, -1.3], "r²SCAN": [-11.4, -11.4, -11.4, 1.1, -1.1, -1.1]}, "relaxation_volume_Å3": {"HSE06": -12.4, "DD-r²SCAN": -13.8, "r²SCAN": -12.2}, "slopes_of_the_formation_energy": {"meV_per_%_of_biaxial_strain": {"(0 0 1), (0 1 0), (1 0 0)": {"HSE06": 117, "DD-r²SCAN": 134, "r²SCAN": 113}}, "meV_per_%_of_strain_under_uniaxial_stress": {"[1 1 0], [1 0 1], [0 1 -1]": {"HSE06": 62, "DD-r²SCAN": 70, "r²SCAN": 59}, "[1 -1 0], [1 0 -1], [0 1 1]": {"HSE06": 32, "DD-r²SCAN": 39, "r²SCAN": 32}}}}, {"charge": -1, "net_spin_μB": 1, "structure_in_HSE06": {"point_group_within_0.04_Å": "1", "in_words": "One Cu has 4 O at 1.96 to 2.12 Å, and lies 0.55 Å from a site of Y, which in the perfect crystal has 6 neighbours at a mean 2.28 Å. The largest moments, in μB, are 0.74 on Cu.", "nearest_atoms_Å": ["Cu 0.00 0.00 0.00", "O 1.38 -1.26 -0.57", "O 1.23 0.99 1.32", "O -1.05 1.52 -0.89", "O -1.38 -1.28 -0.98"]}, "Bader_charges_and_volumes_in_HSE06": "Cu +1.22 e and 12.1 Å³", "elastic_dipole_eV": {"HSE06": [-2.2, -2.8, -2.3, -3.3, -3.1, -0.9], "DD-r²SCAN": [-3.2, -3.7, -3.3, -3.3, -3.1, -1.0], "r²SCAN": [-2.5, -3.1, -2.9, -3.4, -3.0, -0.9]}, "relaxation_volume_Å3": {"HSE06": -2.6, "DD-r²SCAN": -3.5, "r²SCAN": -3.0}, "relaxation_volume_with_the_Fermi_level_at_the_conduction_band_Å3": {"HSE06": -7.3, "DD-r²SCAN": -8.2, "r²SCAN": -7.4}, "slopes_of_the_formation_energy": {"meV_per_%_of_biaxial_strain": {"(0 0 1)": {"HSE06": 26, "DD-r²SCAN": 36, "r²SCAN": 27}, "(0 1 0)": {"HSE06": 18, "DD-r²SCAN": 28, "r²SCAN": 23}, "(1 0 0)": {"HSE06": 30, "DD-r²SCAN": 38, "r²SCAN": 34}}, "meV_per_%_of_strain_under_uniaxial_stress": {"[1 1 0]": {"HSE06": 22, "DD-r²SCAN": 27, "r²SCAN": 22}, "[1 -1 0]": {"HSE06": 0, "DD-r²SCAN": 3, "r²SCAN": 0}, "[1 0 -1]": {"HSE06": -29, "DD-r²SCAN": -26, "r²SCAN": -27}, "[1 0 1]": {"HSE06": 44, "DD-r²SCAN": 48, "r²SCAN": 45}, "[0 1 -1]": {"HSE06": -27, "DD-r²SCAN": -25, "r²SCAN": -27}, "[0 1 1]": {"HSE06": 51, "DD-r²SCAN": 55, "r²SCAN": 54}}}}, {"charge": -2, "net_spin_μB": 0, "structure_in_HSE06": {"point_group_within_0.1_Å": "1", "in_words": "One Cu has 2 O at 1.92 to 1.93 Å, and lies 1.00 Å from a site of Y, which in the perfect crystal has 6 neighbours at a mean 2.28 Å. The host's other largest moves are O by 0.35 Å, O by 0.32 Å and O by 0.32 Å.", "nearest_atoms_Å": ["Cu 0.00 0.00 0.00", "O 1.20 -1.48 0.23", "O -1.27 1.34 0.56", "O -1.88 -1.76 0.85", "O -1.88 1.10 -2.54", "O -1.45 -2.17 -2.37"]}, "Bader_charges_and_volumes_in_HSE06": "Cu +0.62 e and 16.1 Å³", "elastic_dipole_eV": {"HSE06": [5.3, 4.4, 6.4, 1.8, 0.5, 2.0], "DD-r²SCAN": [4.8, 3.8, 5.6, 2.1, 0.6, 1.9], "r²SCAN": [4.4, 3.5, 5.7, 2.1, 0.7, 2.1]}, "relaxation_volume_Å3": {"HSE06": 5.8, "DD-r²SCAN": 4.9, "r²SCAN": 4.9}, "relaxation_volume_with_the_Fermi_level_at_the_conduction_band_Å3": {"HSE06": -3.5, "DD-r²SCAN": -4.5, "r²SCAN": -3.8}, "slopes_of_the_formation_energy": {"meV_per_%_of_biaxial_strain": {"(0 0 1)": {"HSE06": -35, "DD-r²SCAN": -30, "r²SCAN": -21}, "(0 1 0)": {"HSE06": -74, "DD-r²SCAN": -66, "r²SCAN": -66}, "(1 0 0)": {"HSE06": -56, "DD-r²SCAN": -47, "r²SCAN": -47}}, "meV_per_%_of_strain_under_uniaxial_stress": {"[1 1 0]": {"HSE06": -38, "DD-r²SCAN": -35, "r²SCAN": -34}, "[1 -1 0]": {"HSE06": 10, "DD-r²SCAN": 11, "r²SCAN": 17}, "[1 0 -1]": {"HSE06": -23, "DD-r²SCAN": -20, "r²SCAN": -18}, "[1 0 1]": {"HSE06": -36, "DD-r²SCAN": -34, "r²SCAN": -35}, "[0 1 -1]": {"HSE06": -1, "DD-r²SCAN": 6, "r²SCAN": 6}, "[0 1 1]": {"HSE06": -44, "DD-r²SCAN": -44, "r²SCAN": -44}}}}], "levels": [{"transition": "(0/-1)", "notes": ["These charges' lowest forms are different centres, on unlike sites. So this level and its shifts hold only if the defect can move from one to the other."], "above_the_valence_band_eV": {"HSE06": 1.47, "DD-r²SCAN": 2.17, "r²SCAN": 1.33}, "growth_of_its_distance_from_the_valence_band_meV_per_GPa": {"HSE06": 61, "DD-r²SCAN": 64, "r²SCAN": 57}, "growth_of_its_distance_from_the_conduction_band_meV_per_GPa": {"HSE06": -32, "DD-r²SCAN": -35, "r²SCAN": -30}}, {"transition": "(-1/-2)", "above_the_valence_band_eV": {"HSE06": 3.52, "DD-r²SCAN": 4.57, "r²SCAN": 2.69}, "growth_of_its_distance_from_the_valence_band_meV_per_GPa": {"HSE06": 52, "DD-r²SCAN": 52, "r²SCAN": 49}, "growth_of_its_distance_from_the_conduction_band_meV_per_GPa": {"HSE06": -23, "DD-r²SCAN": -23, "r²SCAN": -22}}], "agreement_of_the_methods": "Each of the defect's volumes and slopes has 3 methods. Of the 28 that aren't close to zero, they agree on every sign, and their range is a median 15% of the largest size. They agree on the order of the charges' volumes. With r²SCAN in VASP at 600 eV, on the same lattice, elastic constants and k-points, the relaxation volume of the charge 0 is -12.3 Å³ against -12.2, which differs by 1% of the host's volume per atom. Its dipole's components change by up to 0.1 eV and its principal values by 0.1, of at most 12.5.", "series_in_HSE06": {"hydrostatic_pressure": {"volume_change_%": [-1.5, 0.0, 1.5], "pressure_GPa": [2.31, 0.0, -2.16], "band_gap_eV": [5.75, 5.685, 5.621], "charge_0": {"change_in_formation_energy_meV": [-179, 0, 166], "mean_distance_from_Cu_to_its_6_nearest_O_Å": [2.106, 2.123, 2.14]}, "charge_-1": {"change_in_formation_energy_meV": [-42, 0, 32], "mean_distance_from_Cu_to_its_4_nearest_O_Å": [2.041, 2.049, 2.057]}, "charge_-2": {"change_in_formation_energy_meV": [74, 0, -86], "mean_distance_from_Cu_to_its_2_nearest_O_Å": [1.927, 1.922, 1.92]}, "(0/-1)_between_different_centres_above_the_valence_band_eV": [1.61, 1.474, 1.34], "(-1/-2)_above_the_valence_band_eV": [3.641, 3.525, 3.406]}, "biaxial_strain_on_(0 0 1)_unless_another_is_named": {"strain_%": [-2.0, -1.0, 0.0, 1.0, 2.0], "stress_GPa": [-4.82, -2.34, 0.0, 2.22, 4.31], "volume_change_per_unit_strain": 1.02, "band_gap_eV": [5.732, 5.714, 5.685, 5.617, 5.537], "rise_of_the_valence_top_beyond_its_mean_slope_meV": [33, 13, 0, 23, 56], "charge_0": {"change_in_formation_energy_meV": [-256, -123, 0, 112, 212], "mean_distance_from_Cu_to_its_6_nearest_O_Å": [2.102, 2.112, 2.123, 2.135, 2.148]}, "charge_-1": {"plane": ["(1 0 0)", "(1 0 0)", null, "(0 1 0)", "(0 1 0)"], "change_in_formation_energy_meV": [-109, -47, 0, -11, -47], "mean_distance_from_Cu_to_its_4_nearest_O_Å": [2.038, 2.043, 2.049, 2.055, 2.06]}, "charge_-2": {"plane": ["(0 0 1)", "(0 0 1)", null, "(0 1 0)", "(0 1 0)"], "change_in_formation_energy_meV": [-28, 0, 0, -130, -302], "mean_distance_from_Cu_to_its_2_nearest_O_Å": [1.9, 1.909, 1.922, 1.915, 1.912]}, "(0/-1)_between_different_centres_above_the_valence_band_eV": [1.62, 1.549, 1.474, 1.351, 1.215], "(-1/-2)_above_the_valence_band_eV": [3.606, 3.572, 3.525, 3.405, 3.269]}, "uniaxial_stress_along_[1 1 0]_unless_another_is_named": {"strain_%": [-1.0, 0.0, 1.0], "stress_GPa": [-1.86, 0.0, 1.8], "volume_change_per_unit_strain": 0.41, "band_gap_eV": [5.696, 5.685, 5.658], "rise_of_the_valence_top_beyond_its_mean_slope_meV": [5, 0, 8], "charge_0": {"direction": ["[1 1 0]", null, "[1 -1 0]"], "change_in_formation_energy_meV": [-65, 0, 29], "mean_distance_from_Cu_to_its_6_nearest_O_Å": [2.119, 2.123, 2.128]}, "charge_-1": {"direction": ["[0 1 1]", null, "[1 0 -1]"], "change_in_formation_energy_meV": [-59, 0, -41], "mean_distance_from_Cu_to_its_4_nearest_O_Å": [2.044, 2.049, 2.047]}, "charge_-2": {"direction": ["[1 -1 0]", null, "[0 1 1]"], "change_in_formation_energy_meV": [-23, 0, -62], "mean_distance_from_Cu_to_its_2_nearest_O_Å": [1.907, 1.922, 1.923]}, "(0/-1)_between_different_centres_above_the_valence_band_eV": [1.48, 1.474, 1.403], "(-1/-2)_above_the_valence_band_eV": [3.56, 3.525, 3.504]}}, "run_times": ["HSE06 relaxation and search for lower states of the perfect supercell, in our DFT code (160 atoms): 39 s on one H200.", "HSE06 relaxation and search for lower states, in our DFT code, 3 runs (160 atoms): 41 to 57 s each on one H200.", "HSE06 relaxations and searches for lower states under strain of the perfect supercell, in our DFT code, 6 runs (160 atoms): 62 to 134 s each on one H200.", "HSE06 relaxations and searches for lower states under strain, in our DFT code, 3 runs (160 atoms): 247 to 346 s each on one H200.", "HSE06 relaxations and searches for lower states under strain of the perfect supercell, in our DFT code, 2 runs (160 atoms): 72 to 123 s each on one H100.", "DD-r²SCAN relaxation and search for lower states of the perfect supercell, in our DFT code (160 atoms): 51 s on one H200.", "DD-r²SCAN relaxation and search for lower states, in our DFT code, 3 runs (160 atoms): 56 to 87 s each on one H200.", "r²SCAN relaxation and search for lower states of the perfect supercell, in our DFT code (160 atoms): 117 s on 16 vCPUs (AMD EPYC).", "r²SCAN relaxation and search for lower states, in our DFT code, 3 runs (160 atoms): 170 to 273 s each on 16 vCPUs (AMD EPYC, Intel Xeon)."]}